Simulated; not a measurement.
{"formula": "RaSeS2", "space_group": "P-42_1m", "property": "Bader charges", "method": {"name": "r²SCAN+rVV10, with Bader's analysis of the density", "program": "our DFT code", "known_error": "In our tests on over 100 crystals, our DFT code's and VASP's mean charges of an element differed by 0.01 e in the median, and by about 0.3 e at most, in perchlorates, where our DFT code's match a calculation with all the electrons."}, "notes": ["A Bader charge is not an oxidation state: in a salt it's usually smaller, and in an alloy it also counts how the atoms share the space.", "Our own script averages the atoms' charges, and gives any maximum of the density on a bond between two like atoms of a non-metal or metalloid to those atoms.", "The values leave out spin–orbit coupling.", "The remaining notes are on the crystal's structure and ground state.", "Nearly all the compounds of Ra from which the hull is built are copies of like elements' compounds, so a missing competing phase is likelier than usual.", "The gap in r²SCAN+rVV10 is typically 20 to 30% too narrow, by our tests."], "values": {"mean_charges_e": {"Ra": 1.52, "Se": 0.07, "S": -0.79}, "mean_basin_volumes_Å3": {"Ra": 28.9, "Se": 24.9, "S": 27.2}}, "structure": {"cell": {"a": 7.181, "c": 4.197}, "sites": [["Ra", "2a", 0, 0, 0], ["Se", "2c", 0, 0.5, 0.1887], ["S", "4e", 0.1822, 0.6822, 0.4856]], "relaxed_in": "r²SCAN+rVV10", "starting_structure": "a guess, made by putting other elements into another crystal's structure, with its cell estimated from like compounds, by learned potentials and a fit to DFT's volumes"}, "ground_state": {"method": "r²SCAN+rVV10", "program": "our DFT code", "energy_above_hull_meV_per_atom": 0, "magnetic_order": "none"}, "run_times": {"this_property": ["Our DFT code, r²SCAN+rVV10 single point with Bader charges (8 atoms, 180 k-points): 39 s on 4 vCPUs (Intel Xeon)."]}}